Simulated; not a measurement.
{"property": "ideal shear strength", "host": "SrTiO3", "host_structure": "cubic perovskite", "load": "shear on (1 1 0) along [1 -1 0]", "series": ["Ideal strengths of cubic perovskite SrTiO3", "The ideal strength of cubic perovskite crystals in shear on (1 1 0) along [1 -1 0]"], "definition": "The crystal's (1 1 0) planes, whose normal is z, are sheared evenly towards [1 -1 0], which is x, with its atoms and the other five stresses relaxed. The ideal strength is the first peak of the true stress against the engineering strain, along a path that keeps the cell's periodicity and the symmetry that the load leaves. It is an upper bound for a crystal with no defects, and real ones usually fail far below it.", "method": "r²SCAN, PBEsol and RPBE each relaxed the crystal and followed its own path, in VASP 6.6.1 (a patched build), in a cell of 5 atoms with 256 k-points and Gaussian smearing of 0.07 eV. All values are from plane waves to 600 eV and the PAW datasets Sr_sv_GW, Ti_sv_GW and O_GW_new. Stresses were corrected for the basis's Pulay stress. An optimiser of ours relaxed whatever the load's symmetry leaves free, until what was left should change the stress by about 1% or 0.02 GPa, though a point, even the peak, can be some 6% high where the crystal is about to give way. The highest point was then nudged, within that symmetry, and relaxed again more tightly. A fall of under 2% or 0.03 GPa isn't counted as a peak. The peak is the highest calculated point, so its strain can be off by half a step, and its stress can be about 2% low. HSE06 is a single point at r²SCAN's peak, on 54 k-points. Its stress is the slope of its energy along that path, with r²SCAN's change to the finer mesh added, so it only estimates its own peak. The runs had no spin. Gaps are those on the k-mesh. There is no spin–orbit coupling, zero-point motion or temperature.", "known_errors": "On the cases calculated so far, the main method missed its check against published measurements, most of them taken from abstracts or at second hand: a crystal's lowest limit in shear differed from the stress at an indenter's first pop-in by 38% (1.9 GPa) at the median of 22 crystals, and was the higher in 12, and the order was right in 83% of the pairs whose measurements differ by over 30%. In a sample of cases, a finer k-mesh with less smearing moved most peaks by under 1%, but several metals' by up to 7%. Where a curve pauses, the mesh can also decide whether that pause counts as the first peak, and so change the value severalfold. Single points in a second code, our DFT code, on the same structures gave most peak stresses within 2%, and all over 1 GPa within 6%. Where PBEsol's peak was estimated in the same way as HSE06's, as a test, it missed that functional's own by 1% at the median, but by over 10% in a few cases.", "doubts": ["Some of these results are doubtful; see the notes after them."], "peak_stress_GPa": {"r2SCAN": 23.3, "PBEsol": 22.9, "RPBE": 17.6, "HSE06": 22.8}, "agreement": "The methods span 5.7 GPa, or 26% of their mean size.", "strain_at_the_peak_percent": {"r2SCAN": 31.5, "PBEsol": 31.5, "RPBE": 31.5}, "how_the_path_ends": {"r2SCAN, PBEsol and RPBE": "The stress passes through a smooth peak."}, "earlier_instability": "Whether a distortion that the path forbids sets in earlier wasn't tested.", "unstrained_crystal": {"space_group": "Pm-3m (221)", "conventional_cell_to_which_the_indices_refer": {"r2SCAN": {"a_ang": 3.906}, "PBEsol": {"a_ang": 3.892}, "RPBE": {"a_ang": 3.972}}, "structure_r2SCAN": {"cell_ang": [[2.762, 0.0, 2.762], [-2.762, 0.0, 2.762], [0.0, -3.906, 0.0]], "atoms_ang": ["Sr 0.000 0.000 0.000", "Ti 0.000 -1.953 2.762", "O 0.000 0.000 2.762", "O -1.381 -1.953 1.381", "O 1.381 -1.953 1.381"]}}, "path_r2SCAN": {"columns": ["strain_percent", "stress_GPa", "energy_meV_per_atom", "volume_change_percent", "strain_along_z_percent", "the_Ti–O_bond_that_stretches_most_ang", "gap_eV"], "rows": ["0.0 | 0.0 | 0.0 | 0.0 | 0.0 | 1.953 | 2.25", "1.4 | 1.7 | 0.9 | 0.0 | 0.0 | 1.967 | 2.22", "3.5 | 4.23 | 5.5 | 0.1 | 0.1 | 1.989 | 2.18", "7.0 | 8.31 | 21.9 | 0.5 | 0.5 | 2.03 | 2.11", "10.5 | 12.1 | 48.4 | 1.2 | 1.1 | 2.073 | 2.05", "14.0 | 15.4 | 84.0 | 2.2 | 1.9 | 2.121 | 1.98", "17.5 | 18.2 | 127.4 | 3.3 | 3.0 | 2.171 | 1.92", "21.0 | 20.4 | 176.9 | 4.8 | 4.3 | 2.224 | 1.85", "24.5 | 21.9 | 231.3 | 6.3 | 5.7 | 2.278 | 1.78", "28.0 | 22.8 | 288.5 | 8.0 | 7.3 | 2.334 | 1.72", "31.5 | 23.3 | 347.6 | 9.7 | 8.9 | 2.389 | 1.66", "35.0 | 23.2 | 406.9 | 11.6 | 10.7 | 2.446 | 1.59", "38.5 | 22.7 | 465.6 | 13.5 | 12.4 | 2.502 | 1.53"]}, "path_PBEsol_strain_percent_and_stress_GPa": "0.0 0.0; 1.4 1.71; 3.5 4.25; 7.0 8.35; 10.5 12.1; 14.0 15.5; 17.5 18.2; 21.0 20.3; 24.5 21.7; 28.0 22.6; 31.5 22.9; 35.0 22.7; 38.5 22.2", "path_RPBE_strain_percent_and_stress_GPa": "0.0 0.0; 1.4 1.33; 3.5 3.32; 7.0 6.5; 10.5 9.41; 14.0 11.9; 17.5 14.0; 21.0 15.5; 24.5 16.7; 28.0 17.3; 31.5 17.6; 35.0 17.4; 38.5 17.1", "at_the_highest_stress_r2SCAN": {"space_group": "P2/m (10)", "stresses_xx_yy_zz_yz_xz_xy_GPa_tension_positive": [0.0, 0.0, -0.03, 0.0, 23.3, 0.0], "bonds_in_the_cell_with_their_lengths_unstrained_and_here_ang": ["2 Ti–O: 1.95 to 2.39", "2 Sr–O: 2.76 to 3.13", "4 Sr–O: 2.76 to 3.06", "2 Sr–O: 2.76 to 2.84", "2 Ti–O: 1.95 to 1.91", "4 Sr–O: 2.76 to 2.63", "2 Ti–O: 1.95 to 1.80"], "structure": {"cell_ang": [[3.711, 0.0, 3.009], [-1.971, 0.0, 3.009], [0.0, -3.826, 0.0]], "atoms_ang": ["Sr 0.000 0.000 0.000", "Ti 0.870 -1.913 3.009", "O 0.870 0.000 3.009", "O -0.986 -1.913 1.504", "O 1.856 -1.913 1.504"]}}, "gaps_there_on_HSE06's_mesh_eV": {"HSE06": 2.79, "r2SCAN": 1.64}, "notes_on_the_results": {"doubts": ["In r²SCAN this structure is unstable, or nearly so, even with no load: its lowest phonon is 2.88i THz at Γ, and its stiffness's least eigenvalue 123 GPa. So the values are those of a crystal that may distort only as far as its cell and symmetry allow."]}, "run_times": ["r²SCAN relaxation of the crystal, in VASP (5 atoms): 111 s on 16 vCPUs (AMD EPYC).", "r²SCAN relaxations along the path, in VASP (5 atoms): 823 s on 16 vCPUs (AMD EPYC).", "HSE06 single point at the peak, in VASP (5 atoms): 654 s on 32 vCPUs (AMD EPYC).", "r²SCAN single point at the peak, in VASP (5 atoms): 23 s on 16 vCPUs (AMD EPYC).", "r²SCAN phonons and stiffness of the unstrained crystal, in VASP (20 atoms): 211 s on 32 vCPUs (AMD EPYC).", "PBEsol relaxation of the crystal, in VASP (5 atoms): 20 s on 16 vCPUs (AMD EPYC).", "PBEsol relaxations along the path, in VASP (5 atoms): 276 s on 16 vCPUs (AMD EPYC).", "RPBE relaxation of the crystal, in VASP (5 atoms): 35 s on 16 vCPUs (AMD EPYC).", "RPBE relaxations along the path, in VASP (5 atoms): 312 s on 16 vCPUs (AMD EPYC)."]}